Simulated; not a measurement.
{"material": "amorphous Ge₂₅As₁₆Si₁₃Se₄₆", "family": "chalcogenide glasses", "design": {"Ge": 25, "As": 16, "Sb": 0, "Si": 13, "Ga": 0, "chalcogens": {"Se": 100}}, "nominal_atomic_percent": {"Ge": 25, "As": 16, "Si": 13, "Se": 46.0}, "method": "One small cell of this glass, which a learned potential quenched from the melt. r²SCAN-D3 in the DFT code relaxed the atoms without spin, in a cell whose volume the potential had set, and HSE06 was run on the result. A gap lies between a cell's highest filled and lowest empty levels at Γ. The gap without tail states leaves about four orbitals per hundred atoms out of each band. The formation energy is from the elements' crystals, with no correction. The quench is many orders of magnitude faster than any real melt's, and the glass has no hydrogen or pores, so a deposited film may be denser or lighter. This composition may crystallise or unmix when it is really melted. In tests r²SCAN-D3 lowered the potential's resting cells by 20 to 75 meV/atom, so the potential's structures are approximate.", "check_against_measurements": "None of these values has been checked against measurements.", "atoms_in_the_cell": {"As": 14, "Ge": 20, "Se": 37, "Si": 10}, "shows_crystalline_order": false, "formation_energy_ev_per_atom": -0.149, "r2scan_gap_ev": 1.048, "r2scan_gap_without_tail_states_ev": 1.701, "hse06_gap_ev": 1.454, "hse06_gap_without_tail_states_ev": 2.144, "relaxation": {"converged": true, "steps": 18, "energy_change_ev": -1.951, "largest_force_left_ev_per_angstrom": 0.044}, "structure_from_the_learned_potential": {"cubic_cell_side_angstrom": 13.199, "positions_angstrom": {"As": [[1.548, 4.253, 7.664], [9.895, 1.975, 3.848], [12.078, 10.271, 6.36], [12.753, 8.432, 4.881], [2.538, 9.281, 11.582], [4.865, 9.594, 10.816], [8.891, 1.376, 6.083], [12.152, 12.368, 3.528], [7.629, 2.811, 3.156], [3.008, 10.264, 0.596], [5.503, 10.468, 13.083], [3.468, 7.8, 1.548], [5.827, 8.174, 0.816], [10.408, 7.916, 4.409]], "Ge": [[8.418, 12.348, 4.962], [0.99, 0.215, 7.231], [10.795, 1.902, 7.985], [10.484, 5.819, 3.099], [4.685, 5.136, 6.324], [10.361, 9.402, 2.487], [3.929, 1.969, 10.862], [2.54, 6.966, 12.569], [0.344, 10.224, 3.141], [5.69, 4.22, 0.143], [0.067, 4.624, 9.717], [0.232, 6.014, 11.924], [6.682, 6.699, 6.278], [2.966, 10.784, 6.396], [8.806, 5.129, 10.852], [8.148, 10.743, 13.179], [8.143, 5.144, 2.716], [13.037, 3.759, 2.334], [0.053, 2.145, 10.163], [5.875, 7.518, 11.617]], "Se": [[1.927, 0.61, 1.886], [12.381, 9.319, 1.245], [8.899, 12.651, 1.276], [1.186, 7.933, 8.344], [6.981, 3.784, 9.838], [11.379, 5.564, 8.541], [1.705, 2.687, 12.081], [9.367, 10.806, 11.126], [6.46, 6.719, 3.667], [4.411, 5.527, 11.64], [10.452, 12.699, 8.516], [6.16, 12.635, 4.225], [11.339, 3.974, 4.429], [5.194, 2.767, 6.128], [12.126, 7.957, 11.291], [11.959, 5.675, 1.185], [3.557, 5.223, 8.419], [11.646, 2.104, 1.092], [7.827, 7.336, 10.31], [3.464, 12.828, 11.563], [10.755, 9.13, 8.051], [6.057, 1.878, 12.894], [4.709, 11.771, 7.722], [13.053, 12.462, 12.617], [12.466, 1.415, 6.217], [2.154, 1.96, 8.516], [9.574, 1.54, 11.525], [7.992, 10.501, 6.449], [4.456, 9.473, 5.039], [4.359, 3.883, 2.086], [8.405, 4.962, 6.299], [7.824, 5.244, 0.299], [6.859, 0.06, 9.75], [2.932, 5.817, 4.781], [8.893, 8.6, 0.823], [2.128, 12.71, 5.259], [0.816, 11.769, 9.0]], "Si": [[9.05, 12.894, 10.27], [0.96, 10.048, 7.535], [12.866, 0.23, 1.512], [7.343, 3.105, 5.489], [1.795, 0.48, 12.801], [4.317, 5.952, 3.002], [12.199, 7.66, 9.016], [5.866, 11.076, 5.865], [9.896, 11.693, 3.096], [7.387, 1.901, 10.999]]}}, "structure_relaxed_by_dft": {"cubic_cell_side_angstrom": 13.199, "positions_angstrom": {"As": [[1.512, 4.214, 7.767], [9.875, 1.933, 3.59], [11.879, 10.042, 6.453], [12.472, 8.199, 5.0], [2.599, 9.441, 11.431], [5.0, 10.025, 11.055], [8.935, 1.201, 5.801], [12.284, 12.268, 3.633], [7.536, 2.656, 2.97], [2.169, 10.743, 0.293], [5.532, 10.741, 0.2], [3.496, 7.919, 1.622], [5.886, 8.414, 1.031], [10.126, 7.809, 4.411]], "Ge": [[8.477, 12.127, 4.782], [0.888, 0.218, 7.273], [10.437, 1.882, 7.887], [10.332, 5.731, 3.126], [4.702, 4.914, 6.249], [10.342, 9.261, 2.436], [3.871, 2.237, 10.764], [2.599, 7.177, 12.621], [0.436, 9.987, 3.451], [5.599, 4.474, 0.047], [0.299, 4.558, 9.951], [0.372, 5.862, 12.182], [6.708, 6.435, 6.262], [2.832, 10.702, 6.336], [9.152, 5.521, 11.088], [8.034, 10.895, 0.019], [7.993, 5.023, 2.767], [13.012, 3.776, 2.146], [0.155, 2.037, 10.396], [5.986, 7.881, 11.783]], "Se": [[2.211, 0.444, 1.967], [12.5, 9.105, 1.508], [9.131, 12.658, 1.213], [1.213, 7.908, 8.349], [7.282, 4.377, 9.888], [11.502, 5.474, 8.818], [1.832, 2.362, 12.259], [8.963, 11.016, 11.033], [6.412, 6.666, 3.703], [4.505, 5.871, 11.534], [10.461, 12.748, 8.609], [6.23, 12.366, 3.983], [11.265, 3.829, 4.32], [5.086, 2.531, 5.971], [12.357, 7.905, 11.496], [11.484, 5.46, 1.073], [3.615, 5.122, 8.348], [11.98, 1.855, 0.936], [7.981, 7.678, 10.521], [3.77, 12.987, 11.182], [10.829, 9.128, 8.442], [5.921, 2.196, 12.63], [4.684, 11.449, 7.653], [0.118, 12.049, 12.764], [12.413, 1.587, 6.408], [2.087, 1.901, 8.578], [9.481, 1.726, 11.567], [7.917, 10.411, 6.374], [4.219, 9.494, 4.812], [4.246, 4.011, 1.918], [8.319, 4.61, 6.187], [7.669, 5.515, 0.415], [6.905, 0.645, 9.415], [2.94, 5.708, 4.76], [8.95, 8.765, 0.586], [2.059, 12.749, 5.344], [0.82, 11.745, 8.992]], "Si": [[8.949, 13.117, 10.215], [0.825, 9.98, 7.507], [13.158, 0.035, 1.665], [7.229, 2.792, 5.318], [2.259, 13.136, 12.853], [4.22, 6.057, 2.936], [12.29, 7.591, 9.266], [5.786, 10.922, 5.721], [10.105, 11.607, 2.997], [7.433, 2.359, 10.813]]}}, "run_times": ["a learned potential's quench at 0.5 K/ps in LAMMPS, 4 melts to a run, 4 runs (400 atoms): 5,300 to 5,446 s each on 4 vCPUs (AMD EPYC).", "a learned potential's quench of 6 small cells in LAMMPS (78 atoms): 207 s on 4 vCPUs (AMD EPYC).", "r²SCAN-D3 relaxation, 6 runs (76 to 83 atoms): 64 to 1,057 s each on 16 vCPUs (AMD EPYC, Intel Xeon).", "r²SCAN-D3 single point, 6 runs (76 to 83 atoms): 10 to 14 s each on 16 vCPUs (AMD EPYC).", "HSE06 single point, 6 runs (76 to 83 atoms): 29 to 66 s each on 16 vCPUs (AMD EPYC, Intel Xeon)."]}